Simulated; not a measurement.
{"material": "amorphous Si₆₈Sc₂₃La₉ oxide", "family": "silicate, aluminate and oxynitride glasses", "design": {"Al": 0, "Mg": 0, "Sr": 0, "La": 9, "Y": 0, "Sc": 23, "Ta": 0, "Ti": 0, "nitrogen": 0}, "nominal_atomic_percent": {"Si": 23.94, "Sc": 8.1, "La": 3.17, "O": 64.79}, "method": "One small cell of this glass, which a learned potential quenched from the melt. r²SCAN in the DFT code relaxed the atoms without spin, in a cell whose volume the potential had set, and HSE06 was run on the result. A gap lies between a cell's highest filled and lowest empty levels at Γ, so tail and defect states count. The formation energy is from the elements' crystals and O₂ and N₂ molecules, with no correction. The quench is many orders of magnitude faster than any real melt's, and the glass has no hydrogen or pores, so a deposited film may be denser or lighter. This composition may crystallise or unmix when it is really melted.", "check_against_measurements": "None of these values has been checked against measurements.", "atoms_in_the_cell": {"La": 3, "O": 53, "Sc": 7, "Si": 19}, "shows_crystalline_order": false, "formation_energy_ev_per_atom": -3.172, "r2scan_gap_ev": 4.225, "hse06_gap_ev": 5.51, "relaxation": {"converged": true, "steps": 8, "energy_change_ev": -0.158, "largest_force_left_ev_per_angstrom": 0.029}, "structure_from_the_learned_potential": {"cubic_cell_side_angstrom": 10.558, "positions_angstrom": {"La": [[9.915, 3.083, 8.23], [3.116, 4.674, 5.88], [3.129, 8.418, 7.611]], "O": [[4.293, 3.075, 3.719], [1.466, 3.864, 4.67], [9.441, 9.979, 0.253], [6.69, 0.671, 0.395], [7.488, 9.404, 6.063], [6.169, 7.758, 7.627], [6.801, 0.298, 8.252], [9.742, 7.225, 10.383], [3.627, 0.367, 7.421], [0.369, 1.894, 6.101], [5.734, 2.537, 9.378], [6.429, 4.301, 4.665], [10.101, 5.494, 1.645], [9.647, 4.058, 5.802], [3.208, 7.139, 5.47], [7.586, 1.417, 2.83], [7.918, 4.889, 0.254], [3.57, 7.738, 2.777], [1.507, 7.235, 1.221], [9.908, 2.353, 3.8], [2.541, 9.629, 1.283], [1.067, 5.283, 10.037], [9.232, 8.579, 3.169], [1.031, 0.948, 0.222], [8.343, 2.074, 9.334], [4.37, 5.58, 3.883], [9.478, 2.074, 1.211], [5.109, 0.759, 2.6], [3.664, 4.173, 9.934], [7.84, 6.905, 5.614], [3.561, 1.014, 10.306], [1.288, 8.681, 3.448], [7.768, 6.654, 2.268], [2.74, 5.785, 7.96], [4.381, 8.184, 9.497], [4.14, 2.726, 6.739], [8.761, 7.831, 7.912], [8.249, 4.843, 7.871], [10.292, 10.054, 5.111], [8.435, 1.209, 6.235], [10.543, 0.138, 2.514], [5.533, 7.963, 4.486], [10.162, 0.099, 7.771], [6.961, 9.445, 2.276], [3.487, 0.903, 4.748], [1.812, 3.351, 8.431], [5.952, 5.932, 9.384], [2.678, 1.514, 2.242], [5.684, 4.346, 1.903], [1.267, 8.456, 8.627], [5.818, 0.871, 5.868], [7.102, 8.012, 10.127], [8.314, 3.997, 2.711]], "Sc": [[7.871, 4.883, 5.896], [7.361, 8.001, 3.837], [5.684, 4.293, 10.487], [8.322, 8.448, 1.111], [3.68, 2.194, 8.799], [8.112, 6.198, 9.276], [10.102, 9.039, 8.964]], "Si": [[4.174, 7.203, 4.176], [10.22, 0.64, 1.012], [2.356, 4.752, 9.142], [5.79, 7.554, 9.26], [10.466, 9.5, 3.595], [7.107, 0.343, 6.648], [6.566, 0.441, 2.001], [5.346, 4.312, 3.463], [6.911, 1.395, 9.504], [7.575, 7.963, 6.83], [2.514, 0.627, 0.869], [8.467, 5.273, 1.738], [9.979, 0.563, 6.264], [0.11, 3.107, 4.985], [3.893, 1.553, 3.303], [8.805, 2.464, 2.647], [2.228, 8.337, 2.164], [4.237, 1.188, 6.175], [0.384, 6.329, 0.535]]}}, "structure_relaxed_by_dft": {"cubic_cell_side_angstrom": 10.558, "positions_angstrom": {"La": [[9.907, 3.112, 8.238], [3.065, 4.701, 5.878], [3.076, 8.45, 7.616]], "O": [[4.38, 3.031, 3.734], [1.457, 3.776, 4.645], [9.463, 9.979, 0.264], [6.708, 0.699, 0.418], [7.479, 9.409, 6.117], [6.22, 7.682, 7.631], [6.776, 0.311, 8.282], [9.701, 7.205, 10.393], [3.64, 0.405, 7.435], [0.354, 1.86, 6.131], [5.744, 2.557, 9.387], [6.456, 4.383, 4.645], [10.129, 5.453, 1.617], [9.676, 4.05, 5.834], [3.236, 7.171, 5.458], [7.505, 1.452, 2.865], [7.949, 4.863, 0.214], [3.558, 7.72, 2.742], [1.451, 7.28, 1.225], [9.824, 2.306, 3.854], [2.525, 9.648, 1.274], [1.075, 5.328, 10.0], [9.265, 8.542, 3.112], [1.023, 0.994, 0.252], [8.359, 2.057, 9.325], [4.317, 5.541, 3.867], [9.43, 2.046, 1.247], [5.065, 0.694, 2.584], [3.659, 4.201, 9.92], [7.889, 6.935, 5.591], [3.541, 1.06, 10.321], [1.317, 8.707, 3.475], [7.788, 6.629, 2.224], [2.779, 5.84, 7.957], [4.392, 8.248, 9.464], [4.141, 2.764, 6.732], [8.807, 7.792, 7.898], [8.224, 4.842, 7.844], [10.242, 10.027, 5.094], [8.434, 1.199, 6.288], [0.005, 0.149, 2.531], [5.567, 7.875, 4.367], [10.194, 0.001, 7.747], [6.983, 9.451, 2.279], [3.495, 0.901, 4.767], [1.833, 3.409, 8.385], [5.942, 5.964, 9.437], [2.673, 1.524, 2.275], [5.7, 4.357, 1.903], [1.262, 8.363, 8.745], [5.822, 0.889, 5.886], [7.121, 8.041, 10.098], [8.325, 4.006, 2.701]], "Sc": [[7.91, 4.91, 5.87], [7.385, 7.938, 3.796], [5.629, 4.318, 10.504], [8.323, 8.462, 1.084], [3.678, 2.213, 8.783], [8.084, 6.196, 9.262], [10.113, 8.991, 8.98]], "Si": [[4.16, 7.171, 4.14], [10.217, 0.642, 1.036], [2.371, 4.797, 9.112], [5.786, 7.586, 9.26], [10.468, 9.489, 3.579], [7.094, 0.348, 6.686], [6.543, 0.433, 2.014], [5.352, 4.318, 3.462], [6.912, 1.412, 9.519], [7.615, 7.956, 6.839], [2.509, 0.661, 0.887], [8.5, 5.252, 1.692], [9.962, 0.529, 6.274], [0.103, 3.061, 5.0], [3.9, 1.542, 3.322], [8.757, 2.455, 2.666], [2.216, 8.354, 2.163], [4.242, 1.229, 6.187], [0.376, 6.337, 0.519]]}}, "run_times": ["a learned potential's quench at 7 K/ps in LAMMPS, 4 melts to a run, 4 runs (398 to 403 atoms): 4,581 to 5,347 s each on 4 vCPUs (AMD EPYC).", "a learned potential's quench of 6 small cells in LAMMPS (82 atoms): 272 s on 4 vCPUs (AMD EPYC).", "r²SCAN relaxation, 6 runs (77 to 82 atoms): 28 to 110 s each on 16 vCPUs (AMD EPYC, Intel Xeon).", "r²SCAN single point, 6 runs (77 to 82 atoms): 5 to 13 s each on 16 vCPUs (AMD EPYC, Intel Xeon).", "HSE06 single point, 6 runs (77 to 82 atoms): 12 to 30 s each on 16 vCPUs (AMD EPYC, Intel Xeon)."]}